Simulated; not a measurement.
{"series": "A film of polar (Pca2₁) Hf₀.₅Zr₀.₅O₂ (001), 8 cation planes thick, at the polar bulk's lattice, between two like electrodes, polarised upwards, with one O vacancy between cation planes 2 and 3, on a site that is threefold in the bulk", "what_changes": "both electrodes", "about": "These values are gathered from the members' own records, and the series may have further members that aren't given here. A pair of members is compared in the methods that have both. The methods disagree on it if two put it in opposite orders, each by more than any stated margin, and it's otherwise too close to tell if one is within that margin. Signs are counted likewise. A percentage is null where the mean size is within the margin. Agreement between methods doesn't show that they're right.", "quantities": [{"quantity": "the energy to make the defect, in eV, against half of O₂", "methods_and_checks": ["Each is a shorted, periodic stack at 0 K, relaxed in r²SCAN+rVV10 in VASP from one domain, with interfaces that the learned potential PET-MAD proposed. The other methods are single points on that structure. The electrodes are strained onto the film, by amounts and in cells that can differ between members. An alloy is one ordered arrangement. A stack with an electrode of pure Fe, Co or Ni has collinear spin, and any other has no spin, even if it's magnetic. A defect can trade electrons with the electrodes, and a charged one is then a sheet of charge, which can cost more than a dilute one would. These energies have no measured values to be checked against. Faces of nearly the same energy can have very different barriers, and the search can miss a lower one. Between HfO₂, Hf₀.₅Zr₀.₅O₂ and ZrO₂ on one electrode, beyond the usual shift between those films, 30% of the barriers differed by over 0.25 eV (14% of their mean), and the worst by 2.5 eV, which can reverse the change on switching. So such a difference may come from the face that was found, and not from the film or electrode."], "members": [{"member": "Mo(110)", "note": "There is one in 79 Å², and the emptied site is 3.3 Å above the bottom cation plane. Its cell has 79 Å², with an electrode strained by up to 3%.", "r²SCAN+rVV10": 6.6, "PBEsol": 6.05, "LDA": 6.5, "RPBE": 5.63}, {"member": "Ti-ended TiN(111)", "note": "There is one in 79 Å², and the emptied site is 3.3 Å above the bottom cation plane. Its cell has 79 Å², with an electrode strained by up to 1%.", "r²SCAN+rVV10": 6.82, "PBEsol": 6.3, "LDA": 6.79, "RPBE": 5.75}], "agreement": {"margin": 0.05, "all methods": {"on_each_member's_sign": {"agree": 2, "disagree": 0}, "on_each_pair's_order": {"agree": 1, "disagree": 0}}, "PBEsol against r²SCAN+rVV10": {"on_each_member's_sign": {"agree": 2, "disagree": 0}, "on_each_pair's_order": {"agree": 1, "disagree": 0}, "mean_difference": -0.535, "mean_absolute_difference_as_percent_of_the_mean_size": 8.0, "mean_absolute_difference_in_changes_between_members_as_percent_of_their_mean_size": 13.6}, "LDA against r²SCAN+rVV10": {"on_each_member's_sign": {"agree": 2, "disagree": 0}, "on_each_pair's_order": {"agree": 1, "disagree": 0}, "mean_difference": -0.065, "mean_absolute_difference_as_percent_of_the_mean_size": 1.0, "mean_absolute_difference_in_changes_between_members_as_percent_of_their_mean_size": 31.8}, "RPBE against r²SCAN+rVV10": {"on_each_member's_sign": {"agree": 2, "disagree": 0}, "on_each_pair's_order": {"agree": 1, "disagree": 0}, "mean_difference": -1.02, "mean_absolute_difference_as_percent_of_the_mean_size": 15.2, "mean_absolute_difference_in_changes_between_members_as_percent_of_their_mean_size": 45.5}}}]}